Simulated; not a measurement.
{"formula": "HfTaMn4", "space_group": "P-3m1", "property": "orbital make-up of the electronic states", "method": {"name": "r²SCAN, with Löwdin's projections of the states", "program": "our DFT code", "known_error": "In our tests on 61 crystals, our DFT code and VASP agreed within 0.05 eV on a centre and 1 point on a share nine times in ten, but another choice of orbitals often changes a share by 10 to 60% of itself, and typically moves a centre by 0.1 eV, or by 0.3 for an early metal's d and 0.7 for a metal's p."}, "notes": ["Our DFT code projects the states on free atoms' orbitals, made orthogonal by Löwdin's method, and our own script averages over energy, so counts and shares are approximate.", "A shell's centre is the mean energy of the middle 80% of its filled states, over all its element's atoms, and its marks are the means around their 10% and 90% points. Its count includes its share of the bonds, so a formally empty shell has one too.", "Energies are from the Fermi level, and states are counted down to −12 eV, or −17 for Hf 5d and Ta 5d. A shell may have gaps between its marks, so its centre is a mean and needn't be a level. Weight in a distant band can pull a mark far out, and the centre too.", "Densities of states are of both spins, and are converged to about 5%, except beside narrow peaks and in dips. Those at the Fermi level are averaged over about 0.1 eV, so beside a steep edge they take in its tail.", "The rest of the states lies in shells that aren't named, such as most elements' outer s, or in no orbital, as between the atoms. Most metals' empty p shells aren't projected on, so their neighbours' counts and shares take in part of that weight.", "These states are calculated without spin–orbit coupling, which would split Hf 5d and Ta 5d.", "The remaining notes are on the crystal's structure and ground state.", "A non-collinear magnetic order, of which none was calculated, may be lower.", "r²SCAN can give a metal moments that are too large, or that the real one lacks, and can choose the wrong order.", "r²SCAN's large moments on Mn made several metals' volumes over 5% too large in our tests."], "caution": "The crystal's structure or ground state is in some doubt; see the notes after the results.", "values": {"filled_shells": {"Hf 5d": {"electrons_per_atom": 3.2, "centre_eV": -2.06, "lower_mark_eV": -4.4, "upper_mark_eV": -0.5}, "Ta 5d": {"electrons_per_atom": 4.1, "centre_eV": -2.09, "lower_mark_eV": -4.4, "upper_mark_eV": -0.5}, "Mn 3d": {"electrons_per_atom": 5.7, "centre_eV": -2.77, "lower_mark_eV": -4.2, "upper_mark_eV": -0.9}}, "states_at_the_fermi_level_per_eV_per_atom": 0.63, "mean_states_per_eV_per_atom_in_ranges_from_the_fermi_level": {"−1.5 to 0 eV": 1.04, "−0.3 to 0 eV": 0.67, "0 to 0.3 eV": 0.67, "0 to 1.5 eV": 1.08}, "shares_at_the_fermi_level_percent": {"Mn 3d": 47, "Ta 5d": 25, "Hf 5d": 13, "the rest": 15}, "states_at_the_fermi_level_per_eV_per_atom_of_its_element": {"Hf 5d": 0.49, "Ta 5d": 0.94, "Mn 3d": 0.45}}, "structure": {"cell": {"a": 5.056, "c": 8.13}, "sites": [["Hf", "2d", "1/3", "2/3", 0.0716], ["Ta", "2d", "1/3", "2/3", 0.4356], ["Mn", "1a", 0, 0, 0], ["Mn", "1b", 0, 0, 0.5], ["Mn", "6i", 0.1713, 0.8287, 0.7451]], "relaxed_in": "r²SCAN", "starting_structure": "a guess, made by putting other elements into another crystal's structure, and relaxing or resizing it with learned potentials"}, "ground_state": {"method": "r²SCAN", "program": "our DFT code", "energy_above_hull_meV_per_atom": 7, "magnetic_order": "antiferromagnetic"}, "notes_on_the_results": {"notes": ["Within 1.5 eV of the Fermi level the density of states, per eV and atom and averaged over about 0.1 eV, is highest (1.46) at −1.15 eV. It stays above half of that from −2.28 to −0.38 eV, which reaches beyond those 1.5 eV. Within 1.5 eV of the Fermi level it is lowest (0.61) at −0.30 eV.", "The remaining notes are on the crystal's structure and ground state.", "In its magnetic order, a distortion strains the crystal by up to 1.3% and shifts atoms by up to 0.08 Å, which is averaged out in the structure that is given."]}, "run_times": {"this_property": ["Our DFT code, r²SCAN single point with density of states (24 atoms, 140 k-points, 832-point k-mesh for the density of states, spin-polarised): 3.6 min on 16 vCPUs (AMD EPYC)."]}}